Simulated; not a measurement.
{"formula": "FeP4", "space_group": "C2/c", "property": "electric field gradients and quadrupole couplings", "method": {"name": "r²SCAN", "program": "dft", "known_error": "In our tests on 74 crystals, 83 quadrupole couplings of various elements lay typically 10% from the measured ones, and within 25% four times in five, though small ones can be far off."}, "notes": ["The gradients are for atoms at rest. Vzz is the tensor's principal value of largest size. A site's number counts its element's sites in the structure's order.", "The remaining notes are on the crystal's structure and ground state.", "A crystal with this formula and space group has been made, but this one began from another, predicted structure, and needn't have the same arrangement of atoms."], "caution": "Some of these results are doubtful; see the notes after them.", "structure": {"cell": {"a": 5.042, "b": 10.379, "c": 16.743, "beta": 97.46}, "sites": [["Fe", "4e", 0, 0.0099, 0.25], ["Fe", "8f", 0.1708, 0.1647, 0.5847], ["P", "8f", 0.0305, 0.4828, 0.4342], ["P", "8f", 0.0592, 0.1779, 0.4501], ["P", "8f", 0.1053, 0.0079, 0.8842], ["P", "8f", 0.1334, 0.3116, 0.9004], ["P", "8f", 0.2123, 0.3424, 0.7727], ["P", "8f", 0.2145, 0.3532, 0.278]], "relaxed_in": "r²SCAN", "starting_structure": "a guess, made by putting other elements into another crystal's structure, and relaxing or resizing it with learned potentials"}, "values": {"sites": {"Fe1": {"Vzz_1e21_V_per_m2": -2.2, "asymmetry": 0.87, "Vzz_axis": "at 70° to its shortest bond (to P)"}, "Fe2": {"Vzz_1e21_V_per_m2": -3.2, "asymmetry": 0.96, "Vzz_axis": "at 89° to its shortest bond (to P)"}, "P1": {"Vzz_1e21_V_per_m2": -6.53, "asymmetry": 0.28}, "P2": {"Vzz_1e21_V_per_m2": -8.95, "asymmetry": 0.56}, "P3": {"Vzz_1e21_V_per_m2": -8.89, "asymmetry": 0.57}, "P4": {"Vzz_1e21_V_per_m2": -6.39, "asymmetry": 0.33}, "P5": {"Vzz_1e21_V_per_m2": -6.46, "asymmetry": 0.31}, "P6": {"Vzz_1e21_V_per_m2": -8.97, "asymmetry": 0.63}}}, "ground_state": {"method": "r²SCAN", "program": "dft", "energy_above_hull_meV_per_atom": 0, "magnetic_order": "none"}, "notes_on_the_results": {"notes": ["By Löwdin's projections, Fe1's d orbitals hold 7.13 electrons, and dxy + dx²−y² − (dxz + dyz)/2 − dz² is −0.04, with z along the axis of Vzz; Fe2's d orbitals hold 7.12 electrons, and dxy + dx²−y² − (dxz + dyz)/2 − dz² is −0.05, with z along the axis of Vzz. These counts move charge from anions to cations, so they compare only between sites with like neighbours, and to about 0.03 electron. A positive imbalance makes Vzz more positive, but uneven p orbitals, which aren't counted, often outweigh it.", "Where the asymmetry is near 1, Vzz's sign and axis say little.", "The remaining notes are on the crystal's structure and ground state.", "At its size, the gap in r²SCAN is typically 20 to 40% too narrow, by our tests, and can be under half the real one."]}, "run_times": {"this_property": ["r²SCAN single point with electric field gradients (30 atoms, 96 k-points): 13 s on 16 vCPUs (AMD EPYC).", "r²SCAN single point (30 atoms, 96 k-points): 23 s on 16 vCPUs (AMD EPYC).", "Together these used 9.6 vCPU-minutes."]}}